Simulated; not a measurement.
{"series": "Light impurities in RuAl, at Ru vacancies", "what_changes": "the guest", "about": "These values are gathered from the members' own records, and the series may have further members that aren't given here. A pair of members is compared in the methods that have both. The methods disagree on it if two put it in opposite orders, each by more than any stated margin, and it's otherwise too close to tell if one is within that margin. Signs are counted likewise. A percentage is null where the mean size is within the margin. Agreement between methods doesn't show that they're right.", "quantities": [{"quantity": "the static solution energy from the guest's element, with the removed atom going to its own pure element, in eV", "methods_and_checks": ["Calculated in VASP, in an ideal crystal, at r²SCAN's structures, which began from learned potentials' searches. The other methods are single points. We found no sound measurement for this sort of guest and host, so these values are unchecked."], "members": [{"member": "H", "note": "The guest's element is taken as H₂ gas.", "r²SCAN": 1.62, "r²SCAN+rVV10": 1.66, "PBEsol": 1.44, "RPBE": 1.6}, {"member": "He", "note": "The guest's element is taken as He gas.", "r²SCAN": 3.36, "r²SCAN+rVV10": 3.42, "PBEsol": 3.19, "RPBE": 3.2}, {"member": "B", "note": "The guest's element is taken as α-rhombohedral B. That vacancy isn't a plain one: with the guest a host atom takes another element's site.", "r²SCAN": 1.84, "r²SCAN+rVV10": 1.82, "PBEsol": 1.78, "RPBE": 1.83}, {"member": "C", "note": "The guest's element is taken as diamond, which is not its standard state. The guest is hardly bound, or repelled, at the places tried near that vacancy, and one further off may bind it more.", "r²SCAN": 2.95, "r²SCAN+rVV10": 3.08, "PBEsol": 3.04, "RPBE": 2.77}, {"member": "N", "note": "The guest's element is taken as N₂ gas.", "r²SCAN": 1.91, "r²SCAN+rVV10": 1.89, "PBEsol": 1.85, "RPBE": 2.27}, {"member": "O", "note": "The guest's element is taken as O₂ gas.", "r²SCAN": -0.15, "r²SCAN+rVV10": -0.16, "PBEsol": 0.04, "RPBE": 0.36}, {"member": "F", "note": "The guest's element is taken as F₂ gas.", "r²SCAN": -0.31, "r²SCAN+rVV10": -0.33, "PBEsol": -0.15, "RPBE": 0.03}, {"member": "P", "note": "The guest's element is taken as P₂ gas, which is not its standard state. That vacancy isn't a plain one: with the guest a host atom takes another element's site.", "r²SCAN": -1.17, "r²SCAN+rVV10": -1.38, "PBEsol": -1.47, "RPBE": -0.69}, {"member": "S", "note": "The guest's element is taken as S₂ gas, which is not its standard state. That vacancy isn't a plain one: with the guest a host atom takes another element's site.", "r²SCAN": 0.67, "r²SCAN+rVV10": 0.46, "PBEsol": 0.24, "RPBE": 1.08}, {"member": "Cl", "note": "The guest's element is taken as Cl₂ gas.", "r²SCAN": 2.9, "r²SCAN+rVV10": 2.75, "PBEsol": 2.66, "RPBE": 3.11}, {"member": "Ar", "note": "The guest's element is taken as Ar gas. Its own record lists a doubt.", "r²SCAN": 7.48, "r²SCAN+rVV10": 7.38, "PBEsol": 7.13, "RPBE": 7.51}, {"member": "Br", "note": "The guest's element is taken as Br₂ gas, which is not its standard state. Its own record lists a doubt.", "r²SCAN": 3.55, "r²SCAN+rVV10": 3.36, "PBEsol": 3.08, "RPBE": 3.65}, {"member": "I", "note": "The guest's element is taken as I₂ gas, which is not its standard state. In the lowest interstitial at least one of the host's atoms has left its own site, which may take a high barrier. The values assume that such an atom stays near, though it may go off altogether and leave the guest with a vacancy. That vacancy isn't a plain one: with the guest a host atom takes another element's site. Its own record lists a doubt.", "r²SCAN": 3.89, "r²SCAN+rVV10": 3.63, "PBEsol": 3.33, "RPBE": 4.17}], "agreement": {"margin": 0.03, "all methods": {"on_each_member's_sign": {"agree": 11, "disagree": 1, "too_close_to_tell": 1}, "on_each_pair's_order": {"agree": 76, "disagree": 2}}, "r²SCAN+rVV10 against r²SCAN": {"on_each_member's_sign": {"agree": 13, "disagree": 0}, "on_each_pair's_order": {"agree": 77, "disagree": 1}, "mean_difference": -0.0738, "mean_absolute_difference_as_percent_of_the_mean_size": 4.5, "mean_absolute_difference_in_changes_between_members_as_percent_of_their_mean_size": 5.6}, "PBEsol against r²SCAN": {"on_each_member's_sign": {"agree": 12, "disagree": 1}, "on_each_pair's_order": {"agree": 77, "disagree": 1}, "mean_difference": -0.183, "mean_absolute_difference_as_percent_of_the_mean_size": 10.3, "mean_absolute_difference_in_changes_between_members_as_percent_of_their_mean_size": 11.2}, "RPBE against r²SCAN": {"on_each_member's_sign": {"agree": 11, "disagree": 1, "too_close_to_tell": 1}, "on_each_pair's_order": {"agree": 77, "disagree": 1}, "mean_difference": 0.181, "mean_absolute_difference_as_percent_of_the_mean_size": 9.7, "mean_absolute_difference_in_changes_between_members_as_percent_of_their_mean_size": 11.0}}}, {"quantity": "the static binding energy of an interstitial guest to the vacancy, positive where they attract, in eV", "methods_and_checks": ["Calculated in VASP, in an ideal crystal, at r²SCAN's structures, which began from learned potentials' searches. The other methods are single points. We found no sound measurement for this sort of guest and host, so these values are unchecked."], "members": [{"member": "H", "r²SCAN": 0.54, "r²SCAN+rVV10": 0.56, "PBEsol": 0.54, "RPBE": 0.52}, {"member": "He", "r²SCAN": 3.1, "r²SCAN+rVV10": 3.14, "PBEsol": 3.06, "RPBE": 3.12}, {"member": "B", "note": "That vacancy isn't a plain one: with the guest a host atom takes another element's site.", "r²SCAN": 0.83, "r²SCAN+rVV10": 0.96, "PBEsol": 0.91, "RPBE": 0.63}, {"member": "C", "note": "The guest is hardly bound, or repelled, at the places tried near that vacancy, and one further off may bind it more.", "r²SCAN": 0.03, "r²SCAN+rVV10": 0.01, "PBEsol": -0.06, "RPBE": 0.02}, {"member": "N", "r²SCAN": 0.34, "r²SCAN+rVV10": 0.33, "PBEsol": 0.3, "RPBE": 0.36}, {"member": "O", "r²SCAN": 0.98, "r²SCAN+rVV10": 0.97, "PBEsol": 0.95, "RPBE": 0.98}, {"member": "F", "r²SCAN": 3.0, "r²SCAN+rVV10": 3.08, "PBEsol": 3.13, "RPBE": 2.94}, {"member": "P", "note": "That vacancy isn't a plain one: with the guest a host atom takes another element's site.", "r²SCAN": 4.81, "r²SCAN+rVV10": 5.01, "PBEsol": 4.87, "RPBE": 4.31}, {"member": "S", "note": "That vacancy isn't a plain one: with the guest a host atom takes another element's site.", "r²SCAN": 3.33, "r²SCAN+rVV10": 3.5, "PBEsol": 3.4, "RPBE": 2.9}, {"member": "Cl", "r²SCAN": 3.53, "r²SCAN+rVV10": 3.64, "PBEsol": 3.54, "RPBE": 3.45}, {"member": "Ar", "note": "Its own record lists a doubt.", "r²SCAN": 5.96, "r²SCAN+rVV10": 6.08, "PBEsol": 5.88, "RPBE": 5.73}, {"member": "Br", "note": "Its own record lists a doubt.", "r²SCAN": 5.2, "r²SCAN+rVV10": 5.37, "PBEsol": 5.26, "RPBE": 4.94}, {"member": "I", "note": "In the lowest interstitial at least one of the host's atoms has left its own site, which may take a high barrier. The values assume that such an atom stays near, though it may go off altogether and leave the guest with a vacancy. That vacancy isn't a plain one: with the guest a host atom takes another element's site. Its own record lists a doubt.", "r²SCAN": 6.26, "r²SCAN+rVV10": 6.43, "PBEsol": 6.2, "RPBE": 5.74}], "agreement": {"margin": 0.03, "all methods": {"on_each_member's_sign": {"agree": 12, "disagree": 0, "too_close_to_tell": 1}, "on_each_pair's_order": {"agree": 73, "disagree": 3, "too_close_to_tell": 2}}, "r²SCAN+rVV10 against r²SCAN": {"on_each_member's_sign": {"agree": 12, "disagree": 0, "too_close_to_tell": 1}, "on_each_pair's_order": {"agree": 77, "disagree": 0, "too_close_to_tell": 1}, "mean_difference": 0.09, "mean_absolute_difference_as_percent_of_the_mean_size": 3.3, "mean_absolute_difference_in_changes_between_members_as_percent_of_their_mean_size": 3.6}, "PBEsol against r²SCAN": {"on_each_member's_sign": {"agree": 12, "disagree": 0, "too_close_to_tell": 1}, "on_each_pair's_order": {"agree": 77, "disagree": 1}, "mean_difference": 0.00538, "mean_absolute_difference_as_percent_of_the_mean_size": 2.0, "mean_absolute_difference_in_changes_between_members_as_percent_of_their_mean_size": 3.1}, "RPBE against r²SCAN": {"on_each_member's_sign": {"agree": 12, "disagree": 0, "too_close_to_tell": 1}, "on_each_pair's_order": {"agree": 75, "disagree": 2, "too_close_to_tell": 1}, "mean_difference": -0.175, "mean_absolute_difference_as_percent_of_the_mean_size": 6.2, "mean_absolute_difference_in_changes_between_members_as_percent_of_their_mean_size": 8.7}}}]}